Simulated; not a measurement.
{"reaction": "NbCp(CO)4 + AlH3 → NbH(CO)4 + AlH2Cp", "what": "Exchange of ligands in the gas: Cp on Nb changes places with H on the Al of AlH3.", "abbreviations": {"Cp": "cyclopentadienyl, C5H5"}, "about": "One reaction of two uncharged molecules in the gas. The first is a precursor for atomic layer or chemical vapour deposition, a fragment of one or the product of its earlier exchanges, and the other a co-reactant, etchant, by-product or radical that it may meet. Such reactions run where doses overlap, and are only analogues of those on a surface. The reaction was listed by rule, so the same pair may react faster in another way, and its molecules may never have been made. Each is taken as a monomer, though some, such as BH3 and many of Al's, dimerise. Formulas show which atoms are joined, and no multiple bonds.", "method": {"program": "PySCF 2.15.1, in Gaussian basis sets with density fitting. Elements beyond Kr have scalar-relativistic core potentials, and lighter ones no relativity.", "search": "The learned potential OrbMol-v2 searched each molecule's shapes, conformers and spins. It sought the path from random guesses with the bonds half made, and by drawing the free molecules together, and followed each saddle down on both sides. Isomers of one complex are taken to interconvert freely.", "structures": "The lowest few forms of each molecule and the lowest path's saddles were relaxed in ωB97X-D3(BJ), in def2-TZVP with def2-SVP on C and H. So were that path's intermediates, and the reactants' complex and the deepest one where the potential binds them by over 34 kJ/mol, in one whole spin. That functional also gave the harmonic vibrations (by finite differences), the dipoles, the Mayer bond orders and the Hirshfeld charges, whose free atoms are spherical, spin-restricted Hartree–Fock ones.", "energies": "Single points on those structures in def2-TZVPD, with no counterpoise correction. ωB97M-V is the main method, and each molecule has the spin that is lowest in it. Open shells are unrestricted, and so is a singlet saddle, pair's complex or molecule with a partly filled d shell, where ωB97X-D3(BJ) finds that lower. Those states were tested for stability only in that functional, from which the others start. The d⁰ molecules of Cr, Ru and Os were tested too, unless a doubt says otherwise, but are taken as open shells only where all four functionals prefer that by 8 kJ/mol or more, since exact exchange favours it. Other singlet molecules are restricted and untested. r²SCAN has no exact exchange, and usually puts barriers too low. Spin–orbit coupling is left out, but for the levels of free O, OH and halogen atoms, which are from separate first-order PBE0 runs in our DFT code.", "thermal_terms": "Ideal gases at 1 bar, of rigid rotors with unscaled harmonic vibrations, each in one conformer. The entropy of modes under about 100 cm⁻¹ is damped by Grimme's formula. All the methods share these terms.", "rates": "Transition-state theory from the free reactants over each saddle, with Eckart's tunnelling. That is in series with their meeting, as hard spheres 5 Å across, and with the products' parting, by detailed balance with such a meeting (or for a single product, with its falling apart at kT/h). They're forward rates, in the limit of high pressure, with any complex in a steady state. An error of 10 kJ/mol changes one eightfold at 300 °C. The shared entropies' error can be tenfold too, and isn't in the spread."}, "known_errors": ["Against measurements on small molecules, ωB97M-V missed three of our five marks. Its reaction enthalpies are off by 7 kJ/mol on average (8%) in 27 cases with no transition metal, which passed, and by 20 (24%) in 14 with one, which missed. Its 16 rates of abstraction are off threefold on average, which passed. Its 12 other rates are off twentyfold, and their changes between like cases by 106%, which missed. The worst are its only two of transition metals: Ti(NMe2)4 with NH3 is ten million times too slow, for no known reason, and Fe(CO)4 with H2, which changes spin, 20,000 times too fast. Its 20 activation energies are off by 7 kJ/mol (42%), which missed. In that order CCSD(T), which lacks that Ti case, is off by 6%, 16%, elevenfold, eightfold and 21%. Four more cases have no calculated rate. Nearly all the rates are of silanes and germanes, and none is of Mo, W, Ru, Rh or Ir, nor of an exchange between centres, a silylation, an addition to an oxo or a transfer of O.", "In 47 random cases with a rate, most of them small, a separate search from other random starts gave one over ten times higher in 1 (2%), by 300,000 times, and over ten times lower in 2.", "DFT refines only the potential's lowest saddle for a stage, unless that fails. "], "molecules": {"NbCp(CO)4": {"spin": "singlet", "reacting_bonds": ["Nb–C 2.38 Å, order 0.40; summed over that group's 5 donor atoms, 1.92"], "charges_e": ["Nb +0.33"], "dipole_D": 3.51, "symmetry_number": 1}, "AlH3": {"spin": "singlet", "reacting_bonds": ["Al–H 1.59 Å, order 0.95"], "charges_e": ["Al +0.49"], "dipole_D": 0.0, "symmetry_number": 6}, "NbH(CO)4": {"spin": "singlet", "other_spins_over_it_kJ_mol": {"triplet": {"ωB97M-V": 25.7, "PW6B95-D3(BJ)": 44.9, "PBE0-D3(BJ)": 46.3, "r²SCAN-D4": 47.2}}, "reacting_bonds": ["Nb–H 1.76 Å, order 0.75"], "charges_e": ["Nb +0.42"], "dipole_D": 4.78, "symmetry_number": 1}, "AlH2Cp": {"spin": "singlet", "reacting_bonds": ["Al–C 2.23 Å, order 0.35; summed over that group's 5 donor atoms, 1.88"], "charges_e": ["Al +0.40"], "dipole_D": 1.88, "symmetry_number": 1}}, "reaction_enthalpy_at_298_K_kJ_mol": {"ωB97M-V": 234.3, "PW6B95-D3(BJ)": 221.6, "PBE0-D3(BJ)": 219.2, "r²SCAN-D4": 213.9, "range": "20.4 kJ/mol, 9% of their mean size", "signs": "agree"}, "of_which_zero_point_kJ_mol": 0.4, "reaction_entropy_at_298_K_J_mol_K": 48.9, "ωB97M-V_reaction_free_energy_at_1_bar_kJ_mol": {"100 °C": 215.8, "200 °C": 210.4, "300 °C": 204.9, "400 °C": 199.4}, "paths": [{"whole_spin": "singlet", "tries": 64, "path": "The lowest found. A lower one may exist.", "stages": [{"saddle_between": "the reactants' complex and an intermediate with both the old and the new bonds, by descents on the potential, whose saddle is like this one", "imaginary_mode_cm-1": "154i", "enthalpy_over_the_free_reactants_at_298_K_kJ_mol": {"ωB97M-V": 61.1, "PW6B95-D3(BJ)": 47.8, "PBE0-D3(BJ)": 49.9, "r²SCAN-D4": 50.9, "range": "13.3 kJ/mol, 25% of their mean size", "signs": "agree"}, "of_which_zero_point_kJ_mol": 8.2, "entropy_at_298_K_J_mol_K": -166.7, "parting": ["Nb–C 2.48 Å, order 0.29; summed over that group's 5 donor atoms, 1.27", "Al–H 1.62 Å, order 0.69"], "forming": ["Nb–H 2.26 Å, order 0.20", "Al–C 2.29 Å, order 0.38; summed over that group's 5 donor atoms, 0.47"], "other_bonds_between_the_two": ["Nb–Al 3.01 Å, order 0.18"], "charge_on_the_first_reactants_atoms_e": 0.18, "structure_Å": "Nb 0.00 0.00 0.00; C -0.73 1.18 2.36; H -1.61 1.41 2.97; C 0.00 -0.07 2.49; H -0.40 -0.98 2.94; C 1.32 0.15 2.09; H 2.13 -0.57 2.13; C 1.43 1.50 1.63; H 2.33 1.97 1.24; C 0.21 2.15 1.88; H -0.01 3.20 1.67; C 1.52 -0.09 -1.40; O 2.39 -0.16 -2.14; C -0.84 0.29 -1.93; O -1.30 0.41 -2.97; C 0.88 -1.87 0.12; O 1.35 -2.91 0.16; C -1.46 -1.44 -0.31; O -2.26 -2.24 -0.45; Al -2.26 1.83 0.79; H -2.56 3.26 1.40; H -1.17 1.89 -0.41; H -3.40 0.73 0.71"}, {"no_barrier": "On the potential the free products can fall together into an intermediate with both the old and the new bonds with no barrier. ωB97X-D3(BJ) single points at 20 places on that approach, from +21 to -230 kJ/mol over those molecules in their lowest spins, show none over 4 kJ/mol, though one between two of them wouldn't show, and that functional and basis tend to bind more than ωB97M-V does."}], "lowest_complexes_found": [{"what": "the reactants' complex", "enthalpy_over_the_free_reactants_at_298_K_kJ_mol": {"ωB97M-V": -37.1, "PW6B95-D3(BJ)": -38.0, "PBE0-D3(BJ)": -38.4, "r²SCAN-D4": -41.4, "range": "4.3 kJ/mol, 11% of their mean size", "signs": "agree"}, "entropy_at_298_K_J_mol_K": -137.9, "parting": ["Nb–C 2.37 Å, order 0.41; summed over that group's 5 donor atoms, 2.02", "Al–H 1.60 Å, order 0.94"], "forming": ["Nb–H 4.37 Å, order 0.00", "Al–C 4.22 Å, order 0.00"], "other_bonds_between_the_two": ["O–Al 2.10 Å, order 0.34"], "charge_on_the_first_reactants_atoms_e": 0.24}, {"what": "an intermediate with both the old and the new bonds", "enthalpy_over_the_free_reactants_at_298_K_kJ_mol": {"ωB97M-V": 37.0, "PW6B95-D3(BJ)": 30.8, "PBE0-D3(BJ)": 22.3, "r²SCAN-D4": 18.7, "range": "18.3 kJ/mol, 67% of their mean size", "signs": "agree"}, "entropy_at_298_K_J_mol_K": -148.6, "parting": ["Nb–C 2.50 Å, order 0.34; summed over that group's 5 donor atoms, 0.92", "Al–H 1.63 Å, order 0.50"], "forming": ["Nb–H 1.93 Å, order 0.40", "Al–C 2.12 Å, order 0.52; summed over that group's 5 donor atoms, 0.69"], "other_bonds_between_the_two": ["Nb–Al 3.24 Å, order 0.22"], "charge_on_the_first_reactants_atoms_e": 0.17}]}], "rates": {"°C": [100, 200, 300, 400], "log10_rate_constant_cm3_per_molecule_and_s": {"ωB97M-V": [-39.8, -32.7, -28.1, -24.9], "PW6B95-D3(BJ)": [-38.0, -31.3, -27.0, -23.9], "PBE0-D3(BJ)": [-37.6, -31.1, -26.8, -23.7], "r²SCAN-D4": [-36.9, -30.5, -26.3, -23.3], "range": [2.9, 2.2, 1.8, 1.6]}, "ωB97M-V_log10_chance_per_collision": [-30.4, -23.4, -18.9, -15.7], "ωB97M-V_limited_at_300_°C_by": "the products' parting, so this is only a ceiling, and the need to line up can make the real rate far lower", "ωB97M-V_tunnelling_factor_at_the_highest_saddle": [1.0, 1.0, 1.0, 1.0]}, "run_times": ["search over shapes, conformers and spins, with the learned potential OrbMol-v2, 4 runs (4 to 19 atoms): 13 to 200 s each on 4 vCPUs (AMD EPYC, Intel Xeon).", "ωB97X-D3(BJ) relaxations and vibrations, and single points in four functionals, in PySCF, 3 runs (10 to 19 atoms): 664 to 4,297 s each on 16 vCPUs (AMD EPYC).", "ωB97X-D3(BJ) relaxations and vibrations, and single points in four functionals, in PySCF, 2 runs (4 to 13 atoms): 15 to 369 s each on 4 vCPUs (AMD EPYC, Intel Xeon).", "search for a reaction's path, with the learned potential OrbMol-v2 (23 atoms): 626 s on 16 vCPUs (Intel Xeon).", "ωB97X-D3(BJ) saddle search and vibrations, and single points in four functionals, in PySCF (23 atoms): 2,109 s on 16 vCPUs (AMD EPYC).", "ωB97X-D3(BJ) single points along a path, in PySCF (23 atoms): 1,574 s on 16 vCPUs (AMD EPYC).", "ωB97X-D3(BJ) relaxation of a complex, its vibrations, and single points in four functionals, in PySCF, 2 runs (23 atoms): 3,082 to 5,011 s each on 16 vCPUs (AMD EPYC).", "search for forms with the ligands in other places, with the learned potential OrbMol-v2 (10 atoms): 35 s on 4 vCPUs (Intel Xeon)."]}